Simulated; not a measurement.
{"reaction": "WH2Cl3 + AlH3 → WH3Cl2 + AlH2Cl", "what": "Exchange of ligands in the gas: Cl on W changes places with H on the Al of AlH3.", "about": "One reaction of two uncharged molecules in the gas. The first is a precursor for atomic layer or chemical vapour deposition, a fragment of one or the product of its earlier exchanges, and the other a co-reactant, etchant, by-product or radical that it may meet. Such reactions run where doses overlap, and are only analogues of those on a surface. The reaction was listed by rule, so the same pair may react faster in another way, and its molecules may never have been made. Each is taken as a monomer, though some, such as BH3 and many of Al's, dimerise. Formulas show which atoms are joined, and no multiple bonds.", "method": {"program": "PySCF 2.15.1, in Gaussian basis sets with density fitting. Elements beyond Kr have scalar-relativistic core potentials, and lighter ones no relativity.", "search": "The learned potential OrbMol-v2 searched each molecule's shapes, conformers and spins. It sought the path from random guesses with the bonds half made, and by drawing the free molecules together, and followed each saddle down on both sides. Isomers of one complex are taken to interconvert freely.", "structures": "The lowest few forms of each molecule and the lowest path's saddles were relaxed in ωB97X-D3(BJ), in def2-TZVP with def2-SVP on C and H. So were that path's intermediates, and the reactants' complex and the deepest one where the potential binds them by over 34 kJ/mol, in one whole spin. That functional also gave the harmonic vibrations (by finite differences), the dipoles, the Mayer bond orders and the Hirshfeld charges, whose free atoms are spherical, spin-restricted Hartree–Fock ones. A structure that is marked as repeated is ωB97X-V's instead, as are its vibrations.", "energies": "Single points on those structures in def2-TZVPD, with no counterpoise correction. ωB97M-V is the main method, and each molecule has the spin that is lowest in it. Open shells are unrestricted, and so is a singlet saddle, pair's complex or molecule with a partly filled d shell, where ωB97X-D3(BJ) finds that lower. Those states were tested for stability only in that functional, from which the others start. The d⁰ molecules of Cr, Ru and Os were tested too, unless a doubt says otherwise, but are taken as open shells only where all four functionals prefer that by 8 kJ/mol or more, since exact exchange favours it. Other singlet molecules are restricted and untested. r²SCAN has no exact exchange, and usually puts barriers too low. Spin–orbit coupling is left out, but for the levels of free O, OH and halogen atoms, which are from separate first-order PBE0 runs in our DFT code.", "CCSD(T)": "On restricted Hartree–Fock orbitals with a frozen core, in def2-TZVPP, plus MP2's change on going to def2-QZVPP. It isn't extrapolated to a complete basis. Transition metals' outer s and p shells, and the d shells of Ga to Br and In to I, are correlated in these valence bases with no counterpoise correction, which overbinds their saddles and complexes (by up to 26 kJ/mol, or 39%, in a few tests in MP2).", "thermal_terms": "Ideal gases at 1 bar, of rigid rotors with unscaled harmonic vibrations, each in one conformer. The entropy of modes under about 100 cm⁻¹ is damped by Grimme's formula. All the methods share these terms.", "rates": "Transition-state theory from the free reactants over each saddle, with Eckart's tunnelling. That is in series with their meeting, as hard spheres 5 Å across, and with the products' parting, by detailed balance with such a meeting (or for a single product, with its falling apart at kT/h). They're forward rates, in the limit of high pressure, with any complex in a steady state. An error of 10 kJ/mol changes one eightfold at 300 °C. The shared entropies' error can be tenfold too, and isn't in the spread."}, "known_errors": ["Against measurements on small molecules, ωB97M-V missed three of our five marks. Its reaction enthalpies are off by 7 kJ/mol on average (8%) in 27 cases with no transition metal, which passed, and by 20 (24%) in 14 with one, which missed. Its 16 rates of abstraction are off threefold on average, which passed. Its 12 other rates are off twentyfold, and their changes between like cases by 106%, which missed. The worst are its only two of transition metals: Ti(NMe2)4 with NH3 is ten million times too slow, for no known reason, and Fe(CO)4 with H2, which changes spin, 20,000 times too fast. Its 20 activation energies are off by 7 kJ/mol (42%), which missed. In that order CCSD(T), which lacks that Ti case, is off by 6%, 16%, elevenfold, eightfold and 21%. Four more cases have no calculated rate. Nearly all the rates are of silanes and germanes, and none is of Mo, W, Ru, Rh or Ir, nor of an exchange between centres, a silylation, an addition to an oxo or a transfer of O.", "In 47 random cases with a rate, most of them small, a separate search from other random starts gave one over ten times higher in 1 (2%), by 300,000 times, and over ten times lower in 2.", "DFT refines only the potential's lowest saddle for a stage, unless that fails. "], "molecules": {"WH2Cl3": {"spin": "doublet", "reacting_bonds": ["W–Cl 2.26 Å, order 1.14"], "charges_e": ["W +0.44"], "dipole_D": 0.57, "symmetry_number": 1}, "AlH3": {"spin": "singlet", "reacting_bonds": ["Al–H 1.59 Å, order 0.95"], "charges_e": ["Al +0.49"], "dipole_D": 0.0, "symmetry_number": 6}, "WH3Cl2": {"spin": "doublet", "reacting_bonds": ["W–H 1.68 Å, order 0.91"], "charges_e": ["W +0.41"], "dipole_D": 0.07, "symmetry_number": 2}, "AlH2Cl": {"spin": "singlet", "reacting_bonds": ["Al–Cl 2.10 Å, order 1.18"], "charges_e": ["Al +0.52"], "dipole_D": 1.3, "symmetry_number": 2}}, "reaction_enthalpy_at_298_K_kJ_mol": {"ωB97M-V": -61.4, "PW6B95-D3(BJ)": -54.3, "PBE0-D3(BJ)": -55.6, "r²SCAN-D4": -55.5, "CCSD(T)": -59.1, "range": "7.1 kJ/mol, 12% of their mean size", "signs": "agree"}, "of_which_zero_point_kJ_mol": 5.4, "reaction_entropy_at_298_K_J_mol_K": 4.2, "ωB97M-V_reaction_free_energy_at_1_bar_kJ_mol": {"100 °C": -63.5, "200 °C": -64.6, "300 °C": -65.8, "400 °C": -67.1}, "paths": [{"whole_spin": "doublet", "tries": 64, "path": "The lowest found. A lower one may exist.", "stages": [{"repeated": "So it was repeated in ωB97X-V, which gave any structure and vibrations here.", "no_barrier": "On the potential the free reactants can fall together into the products' complex with no barrier. ωB97X-V single points at 22 places on that approach, from +4 to -163 kJ/mol over those molecules in their lowest spins (with the zero of the first run), show none over 4 kJ/mol, though one between two of them wouldn't show, and that functional and basis tend to bind more than ωB97M-V does."}], "lowest_complexes_found": [{"what": "the reactants' complex", "enthalpy_over_the_free_reactants_at_298_K_kJ_mol": {"ωB97M-V": -113.7, "PW6B95-D3(BJ)": -124.7, "PBE0-D3(BJ)": -124.2, "r²SCAN-D4": -126.5, "range": "12.8 kJ/mol, 10% of their mean size", "signs": "agree"}, "entropy_at_298_K_J_mol_K": -161.8, "parting": ["W–Cl 2.28 Å, order 1.15", "Al–H 1.73 Å, order 0.42"], "forming": ["W–H 1.85 Å, order 0.49", "Al–Cl 3.32 Å, order 0.02"], "other_bonds_between_the_two": ["W–Al 2.71 Å, order 0.48", "H–Al 1.80 Å, order 0.33"], "charge_on_the_first_reactants_atoms_e": -0.01, "spin_on_them": 0.97}]}], "rates": {"no_saddle": "The methods enter only by the reaction's free energy, so their agreement says nothing of the rate's error.", "°C": [100, 200, 300, 400], "log10_rate_constant_cm3_per_molecule_and_s": {"hard spheres": [-9.4, -9.3, -9.3, -9.2]}, "ωB97M-V_log10_chance_per_collision": [0.0, 0.0, 0.0, 0.0], "ωB97M-V_limited_at_300_°C_by": "the reactants' meeting, so this is only a ceiling, and the need to line up can make the real rate far lower"}, "doubts": ["An open 5d shell has strong spin–orbit coupling, which is left out, and can move these energies by tens of kJ/mol.", "Some of these results are doubtful; see the notes after them."], "notes_on_the_results": {"doubts": ["WH2Cl3 has an imaginary mode, of 80i cm⁻¹, which is counted as real. A lower structure may lie near.", "At 100 °C and 1 bar a complex's free energy in ωB97M-V is 73 kJ/mol under both the free reactants' and the products'. So once collisions have cooled it the pair can be held there, and the products may come far more slowly than this rate, which counts only free reactants."]}, "run_times": ["search over shapes, conformers and spins, with the learned potential OrbMol-v2, 4 runs (4 to 6 atoms): 13 to 18 s each on 4 vCPUs (AMD EPYC, Intel Xeon).", "ωB97X-D3(BJ) relaxations and vibrations, and single points in four functionals, in PySCF, 4 runs (6 atoms): 452 to 899 s each on 16 vCPUs (AMD EPYC).", "search for forms with the ligands in other places, with the learned potential OrbMol-v2, 2 runs (6 atoms): 26 to 30 s each on 4 vCPUs (Intel Xeon).", "ωB97X-D3(BJ) relaxations and vibrations, and single points in four functionals, in PySCF, 2 runs (4 atoms): 15 to 25 s each on 4 vCPUs (AMD EPYC).", "search for a reaction's path, with the learned potential OrbMol-v2 (10 atoms): 148 s on 16 vCPUs (AMD EPYC).", "ωB97X-D3(BJ) single points along a path, and a saddle search from its top, in PySCF (10 atoms): 3,236 s on 8 vCPUs (AMD EPYC).", "ωB97X-V single points along a path, in PySCF (10 atoms): 881 s on 32 vCPUs (AMD EPYC).", "ωB97X-D3(BJ) relaxation of a complex, its vibrations, and single points in four functionals, in PySCF, 2 runs (10 atoms): 1,552 to 1,713 s each on 8 vCPUs (Intel Xeon).", "ωB97X-V relaxation of a complex, its vibrations, and single points in four functionals, in PySCF (10 atoms): 673 s on 32 vCPUs (AMD EPYC).", "CCSD(T) in a triple-zeta basis, and MP2 in that and a quadruple-zeta one, in PySCF, 2 runs (6 atoms): 495 to 2,038 s each on 8 vCPUs (AMD EPYC).", "CCSD(T) in a triple-zeta basis, and MP2 in that and a quadruple-zeta one, in PySCF, 2 runs (4 atoms): 7 to 17 s each on 4 vCPUs (AMD EPYC)."]}